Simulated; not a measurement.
{"material": "I-42m NiSi₃P₄(102) on P4₂/mnm GeO₂(100)", "family": "junctions of semiconductors and insulators", "design": {"substrate": "GeO2", "film": "NiSi3P4", "fit": 1}, "method": "One abrupt interface between two stoichiometric slabs in vacuum, at 0 K, with the film strained to the substrate. Indices are on the axes of each space group's standard setting. Each crystal was relaxed beforehand in r²SCAN+rVV10 in VASP. The learned potential PET-MAD ranked its faces and endings, and with D3 chose the arrangement, and but for magnetic metals and some other magnets set the film's thinning and inner displacements and each slab's far face, which DFT holds as they are. r²SCAN+rVV10 in our DFT code (PAW, 480 eV, dipole correction) relaxed up to 6 Å on each side of the interface, and the same atoms of each slab alone, for up to three pairs of endings. The values are those of the pair with the highest work of separation less the cost of its two cuts, which is the potential's less what the bare slabs gain in DFT. Band edges are those of the unstrained bulk crystals in HSE06, plus any spin–orbit shift from r²SCAN in VASP, lined up by the atoms' potentials in each slab's middle, and followed to the interface along any field there.", "check_against_measurements": {"summary": "The valence offsets were compared with published measurements on 103 pairs, whatever face was measured, and the conduction offsets on 40, many of them derived from measured gaps. They were 0.91 and 0.93 eV off (root mean square). Half of the valence offsets were within 0.38 eV, but 19 missed by over 1 eV, and the worst by 3.9 eV. Sorted afterwards, those with a face that is said to be made neutral by a partly filled plane, or with a warning of a field, did no better than predicting no change, and those with a gap of over 6 eV were about 1.2 eV off. The work and the dipole are unchecked. About a fifth of the library was added after this comparison: most of its magnets, ordered alloys and semimetals, every crystal of over 24 atoms, and those with Pr, Nd or a noble gas.", "properties": {"valence offset": {"bar": "missed, with a mean error in a change of 0.92 eV, against a bar of 0.35 and 1.76 for predicting no change", "least_change_taken_as_resolved": "0.95 eV"}, "conduction offset": {"bar": "missed, with a mean error in a change of 0.70 eV, against a bar of 0.35 and 1.42 for predicting no change", "least_change_taken_as_resolved": "0.95 eV"}}}, "known_limit": "Our DFT code often warns that a k-mesh, which is shifted off Γ, lacks the crystal's symmetry. For 107 bulk crystals with that warning, the HSE06 gaps were within 0.1 eV of VASP's. Its effect on the slabs is untested.", "warnings": ["Nothing tests how far the two crystals would react in time, or whether this interface could be grown. Other faces, endings or oxygen contents can give very different values."], "caution": "Some of these results are doubtful; see the notes after them.", "substrate": {"formula": "GeO2", "space_group": "P4_2/mnm", "lattice_lengths_A": [4.4, 4.4, 2.875], "face": "(100)", "cells_in_the_ending": 1, "outer_planes_before_relaxing": "O, Ge at 0.9 Å, O at 1.7 Å, O at 2.2 Å", "on_the_relaxed_bare_face": "each element's outermost atom lies at a depth of 0.0 Å for O and 1.0 Å for Ge", "hse06_gap_eV": 3.75, "r2scan_rvv10_gap_without_spin_orbit_coupling_eV": 2.51, "spin_orbit_coupling_included": true, "bare_ionisation_energy_eV": 9.58, "bare_electron_affinity_eV": 5.83}, "film": {"formula": "NiSi3P4", "space_group": "I-42m", "lattice_lengths_A": [5.155, 5.155, 10.338], "face": "(102)", "cells_in_the_ending": 1, "outer_planes_before_relaxing": "NiSi₃P₄, NiSi₃P₄ at 1.9 Å", "on_the_relaxed_bare_face": "each element's outermost atom lies at a depth of 0.0 Å for P, 1.3 Å for Si and 1.4 Å for Ni", "note": "The lattice lengths are the unstrained crystal's, and the bare levels the strained film's.", "hse06_gap_eV": 0.91, "r2scan_rvv10_gap_without_spin_orbit_coupling_eV": 0.42, "spin_orbit_coupling_included": false, "bare_ionisation_energy_eV": 5.47, "bare_electron_affinity_eV": 4.56}, "fit": "1 cell of NiSi₃P₄(102) on 6 of GeO₂(100), with [010] along [01-1], in 75.9 Å² and 248 atoms; the film is strained by +4.5% and −3.5% in the plane and −0.4% along its normal", "values": {"valence_offset_eV": 3.51, "conduction_offset_eV": 0.67, "work_of_separation_J_per_m2": 0.76, "shortest_distance_across_A": 1.68, "interface_dipole_eV": -0.61, "alignment": "staggered (type II), with the lower conduction edge in GeO₂ and the higher valence edge in NiSi₃P₄"}, "standard_errors": {"valence_offset_eV": 0.2, "conduction_offset_eV": 0.2, "interface_dipole_eV": 0.2}, "definitions": {"valence_offset_eV": "The film's valence edge less the substrate's.", "conduction_offset_eV": "The film's conduction edge less the substrate's.", "work_of_separation_J_per_m2": "The energy to part the interface into two relaxed slabs, with the film still strained.", "shortest_distance_across_A": "The shortest distance between an atom of the substrate and one of the film.", "interface_dipole_eV": "How far joining raises the film's levels against the substrate's, from where a common vacuum level puts them.", "standard_errors": "Rough allowances for tied endings, a field in a slab, charge in r²SCAN's bands or a semimetal's gap on the k-mesh. They aren't statistical, and leave out the method's own error."}, "search": ["the learned potential PET-MAD, with D3's dispersion, relaxed 32 placings, and has a work of separation of 0.82 J/m² for this one", "GeO₂ ends, before relaxing and in one cell of its face, in O, Ge at 0.9 Å, O at 1.7 Å, O at 2.2 Å", "NiSi₃P₄ ends, before relaxing and in one cell of its face, in NiSi₃P₄, NiSi₃P₄ at 1.9 Å"], "other_endings": [], "bonding": "shortest distance across 1.68 Å (Si–O, the film's atom first); contacts within 1.17 times their covalent radii and 0.7 Å of both atoms' shortest: Si–O 4.0 per nm² at 1.68–1.70 Å, P–O 2.6 per nm² at 1.68–1.76 Å, Ni–Ge 1.3 per nm² at 2.27 Å", "structure": {"cell_A": [[2.875, 4.4, 0.0], [-11.501, 8.799, 0.0], [0.0, 0.0, 56.0]], "symbols": "O Ge O O Ge O O Ge O O Ge O O Ge O O Ge O O Ge O O Ge O O Ge O O Ge O O Ge O O Ge O O Ge O O Ge O O Ge O O Ge O O Ge O O Ge O O Ge O O Ge O O Ge O O Ge O O Ge O O Ge O O Ge O O Ge O O Ge O O Ge O O Ge O O Ge O O Ge O O Ge O O Ge O O Ge O O Ge O O Ge O O Ge O O Ge O O Ge O O Ge O O Ge O O Ge O O Ge O O Ge O O Ge O O Ge O O Ge O O Ge O P P Ni Si Si Si P P P P Ni Si Si Si P P P P Ni Si Si Si P P P P Ni Si Si Si P P P P Ni Si Si Si P P P P Ni Si Si Si P P P P Ni Si Si Si P P P P Ni Si Si Si P P P P Ni Si Si Si P P P P Ni Si Si Si P P P P Ni Si Si Si P P P P Ni Si Si Si P P P P Ni Si Si Si P P", "substrate_atoms": 144, "positions_from_the_learned_potential_A": [[-8.63, 10.4, 7.33], [-7.19, 10.92, 8.3], [-8.63, 12.0, 9.07], [-7.19, 9.72, 9.69], [-8.63, 8.8, 10.5], [-10.06, 7.94, 11.35], [-8.63, 10.14, 11.85], [-7.19, 11.0, 12.71], [-8.63, 11.85, 13.56], [-7.19, 9.65, 14.05], [-8.63, 8.8, 14.91], [-10.06, 7.94, 15.76], [-8.63, 10.14, 16.25], [-7.19, 11.0, 17.11], [-8.63, 11.85, 17.96], [-7.19, 9.65, 18.45], [-8.63, 8.8, 19.31], [-10.07, 7.96, 20.19], [-8.65, 10.12, 20.68], [-7.18, 11.0, 21.44], [-8.63, 11.87, 22.34], [-7.24, 9.79, 22.87], [-8.59, 8.78, 23.58], [-9.95, 8.21, 24.78], [-5.75, 6.0, 7.33], [-4.31, 6.52, 8.3], [-5.75, 7.6, 9.07], [-4.31, 5.32, 9.69], [-5.75, 4.4, 10.5], [-4.31, 7.94, 11.35], [-5.75, 5.74, 11.85], [-4.31, 6.6, 12.71], [-5.75, 7.46, 13.56], [-4.31, 5.26, 14.05], [-2.88, 8.8, 14.91], [-4.31, 7.94, 15.76], [-5.75, 5.74, 16.25], [-4.31, 6.6, 17.11], [-5.75, 7.46, 17.96], [-4.31, 5.26, 18.45], [-2.88, 8.8, 19.31], [-4.31, 7.98, 20.22], [-5.72, 5.77, 20.72], [-4.3, 6.65, 21.54], [-5.77, 7.53, 22.48], [-4.33, 5.38, 23.01], [-5.71, 4.4, 23.76], [-3.92, 7.44, 24.78], [-5.75, 10.4, 7.33], [-7.19, 6.52, 8.3], [-8.63, 7.6, 9.07], [-4.31, 9.72, 9.69], [-5.75, 8.8, 10.5], [-7.19, 7.94, 11.35], [-5.75, 10.14, 11.85], [-7.19, 6.6, 12.71], [-8.63, 7.46, 13.56], [-4.31, 9.65, 14.05], [-5.75, 8.8, 14.91], [-7.19, 7.94, 15.76], [-5.75, 10.14, 16.25], [-7.19, 6.6, 17.11], [-8.63, 7.46, 17.96], [-4.31, 9.65, 18.45], [-5.75, 8.8, 19.31], [-7.19, 7.97, 20.21], [-5.73, 10.15, 20.68], [-7.14, 6.61, 21.53], [-8.63, 7.44, 22.39], [-4.27, 9.68, 22.93], [-5.81, 8.95, 23.81], [-7.41, 8.27, 24.79], [-2.88, 6.0, 7.33], [-1.44, 6.52, 8.3], [-2.88, 7.6, 9.07], [-1.44, 5.32, 9.69], [-2.88, 4.4, 10.5], [-4.31, 3.54, 11.35], [-2.88, 5.74, 11.85], [-1.44, 6.6, 12.71], [-2.88, 7.46, 13.56], [-1.44, 5.26, 14.05], [-2.88, 4.4, 14.91], [-4.31, 3.54, 15.76], [-2.88, 5.74, 16.25], [-1.44, 6.6, 17.11], [-2.88, 7.46, 17.96], [-1.44, 5.26, 18.45], [-2.88, 4.4, 19.31], [-4.3, 3.56, 20.18], [-2.87, 5.78, 20.7], [-1.41, 6.66, 21.51], [-2.84, 7.5, 22.43], [-1.54, 5.32, 22.87], [-2.98, 5.4, 24.33], [-4.13, 3.59, 24.72], [-0.0, 1.6, 7.33], [-10.06, 10.92, 8.3], [0.0, 3.2, 9.07], [-10.06, 9.72, 9.69], [0.0, 0.0, 10.5], [1.44, 3.54, 11.35], [-0.0, 1.34, 11.85], [1.44, 2.2, 12.71], [-0.0, 3.06, 13.56], [-10.06, 9.65, 14.05], [0.0, 0.0, 14.91], [1.44, 3.54, 15.76], [0.0, 1.34, 16.25], [1.44, 2.2, 17.11], [-0.0, 3.06, 17.96], [-10.06, 9.65, 18.45], [0.0, 0.0, 19.31], [1.43, 3.52, 20.2], [-0.04, 1.3, 20.75], [-10.08, 10.97, 21.48], [-0.03, 2.98, 22.46], [-10.08, 9.67, 22.96], [-8.64, 13.04, 23.73], [1.93, 3.04, 24.8], [-0.0, 6.0, 7.33], [-1.44, 2.12, 8.3], [-2.88, 3.2, 9.07], [1.44, 5.32, 9.69], [0.0, 4.4, 10.5], [-1.44, 3.54, 11.35], [-0.0, 5.74, 11.85], [-1.44, 2.2, 12.71], [-2.88, 3.06, 13.56], [1.44, 5.26, 14.05], [0.0, 4.4, 14.91], [-1.44, 3.54, 15.76], [-0.0, 5.74, 16.25], [-1.44, 2.2, 17.11], [-2.88, 3.06, 17.96], [1.44, 5.26, 18.45], [0.0, 4.4, 19.31], [-1.43, 3.54, 20.16], [0.0, 5.64, 20.69], [-1.51, 2.25, 21.45], [-2.84, 2.96, 22.38], [1.44, 5.22, 23.12], [-0.14, 4.46, 23.4], [-0.56, 4.22, 25.08], [-9.74, 7.46, 47.92], [-3.96, 3.23, 48.09], [-0.06, 5.82, 47.3], [-5.65, 10.05, 47.27], [-8.82, 12.2, 46.84], [-3.11, 8.14, 47.4], [1.79, 5.03, 48.04], [-4.05, 9.65, 48.67], [-1.06, 4.25, 46.22], [-6.74, 8.4, 46.16], [-6.4, 6.06, 46.38], [-0.73, 1.95, 46.27], [-3.31, 4.21, 46.25], [-8.98, 8.56, 46.14], [-4.16, 6.43, 46.22], [-9.97, 10.57, 45.94], [-6.83, 5.26, 44.37], [1.75, 5.25, 44.31], [-9.04, 11.96, 44.49], [-3.35, 7.47, 44.38], [-6.18, 9.63, 44.33], [-0.47, 5.35, 44.34], [-6.89, 11.83, 44.31], [-3.99, 3.18, 44.27], [-9.71, 10.84, 42.6], [-3.95, 6.33, 42.54], [-3.34, 4.26, 42.52], [-9.07, 8.64, 42.52], [-0.44, 2.03, 42.52], [-6.19, 6.42, 42.52], [-1.2, 4.21, 42.5], [-6.84, 8.65, 42.44], [-3.96, 3.15, 40.78], [-9.7, 7.43, 40.73], [-6.22, 9.76, 40.71], [-0.44, 5.34, 40.7], [-3.32, 7.53, 40.7], [-9.07, 11.93, 40.7], [-4.07, 9.71, 40.68], [-1.1, 0.95, 40.62], [-6.84, 8.65, 38.96], [-1.08, 4.13, 38.91], [-0.47, 2.06, 38.89], [-6.2, 6.45, 38.88], [-9.08, 8.63, 38.88], [-3.33, 4.23, 38.88], [-9.83, 10.82, 38.86], [-3.98, 6.45, 38.8], [-1.09, 0.95, 37.14], [-6.84, 5.24, 37.09], [-3.35, 7.57, 37.07], [-9.08, 11.95, 37.07], [-0.45, 5.33, 37.07], [-6.21, 9.73, 37.06], [-1.21, 7.52, 37.05], [-9.73, 7.56, 36.98], [-3.97, 6.45, 35.33], [-9.72, 10.74, 35.27], [-9.11, 8.67, 35.25], [-3.33, 4.25, 35.25], [-6.21, 6.44, 35.25], [-0.46, 2.04, 35.24], [-6.96, 8.62, 35.23], [-1.11, 4.26, 35.16], [-9.73, 7.56, 33.51], [-3.97, 3.04, 33.45], [-0.48, 5.37, 33.43], [-6.21, 9.76, 33.43], [-9.09, 11.94, 33.43], [-3.34, 7.54, 33.43], [1.66, 5.32, 33.41], [-6.86, 5.36, 33.34], [-1.11, 4.26, 31.69], [-6.85, 8.55, 31.63], [-6.24, 6.48, 31.61], [-0.46, 2.06, 31.61], [-3.34, 4.24, 31.61], [-9.09, 8.64, 31.61], [-4.09, 6.43, 31.59], [-9.74, 10.86, 31.52], [-6.86, 5.35, 29.89], [1.77, 5.23, 29.85], [-9.08, 11.98, 29.82], [-3.35, 7.54, 29.77], [-6.21, 9.75, 29.8], [-0.46, 5.39, 29.85], [-9.81, 7.54, 29.75], [-4.0, 3.19, 29.7], [-9.74, 10.78, 28.15], [-4.04, 6.28, 28.01], [-3.35, 4.23, 27.94], [-9.05, 8.59, 27.89], [-0.44, 2.14, 28.13], [-6.26, 6.48, 27.99], [-1.22, 4.28, 28.06], [-6.81, 8.71, 27.87], [-1.24, 7.5, 26.3], [-6.94, 11.63, 26.17], [-6.12, 9.62, 25.98], [-0.34, 5.33, 26.3], [-3.5, 7.72, 26.38], [-9.17, 12.03, 26.4], [-6.8, 5.47, 26.07], [-0.97, 1.09, 26.24]], "relaxed_positions_A": [[-8.63, 10.4, 7.33], [-7.19, 10.92, 8.3], [-8.63, 12.0, 9.07], [-7.19, 9.72, 9.69], [-8.63, 8.8, 10.5], [-10.06, 7.94, 11.35], [-8.63, 10.14, 11.85], [-7.19, 11.0, 12.71], [-8.63, 11.85, 13.56], [-7.19, 9.65, 14.05], [-8.63, 8.8, 14.91], [-10.06, 7.94, 15.76], [-8.63, 10.14, 16.25], [-7.19, 11.0, 17.11], [-8.63, 11.85, 17.96], [-7.19, 9.65, 18.45], [-8.63, 8.8, 19.31], [-10.07, 7.96, 20.16], [-8.64, 10.14, 20.68], [-7.16, 11.0, 21.46], [-8.63, 11.94, 22.31], [-7.24, 9.95, 22.98], [-8.5, 8.78, 23.54], [-9.85, 8.46, 24.8], [-5.75, 6.0, 7.33], [-4.31, 6.52, 8.3], [-5.75, 7.6, 9.07], [-4.31, 5.32, 9.69], [-5.75, 4.4, 10.5], [-4.31, 7.94, 11.35], [-5.75, 5.74, 11.85], [-4.31, 6.6, 12.71], [-5.75, 7.46, 13.56], [-4.31, 5.26, 14.05], [-2.88, 8.8, 14.91], [-4.31, 7.94, 15.76], [-5.75, 5.74, 16.25], [-4.31, 6.6, 17.11], [-5.75, 7.46, 17.96], [-4.31, 5.26, 18.45], [-2.88, 8.8, 19.31], [-4.31, 7.93, 20.13], [-5.72, 5.67, 20.67], [-4.35, 6.65, 21.52], [-5.75, 7.49, 22.3], [-4.36, 5.41, 23.02], [-5.77, 4.42, 23.63], [-3.8, 7.83, 24.89], [-5.75, 10.4, 7.33], [-7.19, 6.52, 8.3], [-8.63, 7.6, 9.07], [-4.31, 9.72, 9.69], [-5.75, 8.8, 10.5], [-7.19, 7.94, 11.35], [-5.75, 10.14, 11.85], [-7.19, 6.6, 12.71], [-8.63, 7.46, 13.56], [-4.31, 9.65, 14.05], [-5.75, 8.8, 14.91], [-7.19, 7.94, 15.76], [-5.75, 10.14, 16.25], [-7.19, 6.6, 17.11], [-8.63, 7.46, 17.96], [-4.31, 9.65, 18.45], [-5.75, 8.8, 19.31], [-7.2, 7.94, 20.15], [-5.73, 10.14, 20.68], [-7.11, 6.57, 21.57], [-8.62, 7.49, 22.31], [-4.32, 9.71, 22.99], [-5.94, 9.38, 24.43], [-7.3, 8.17, 24.64], [-2.88, 6.0, 7.33], [-1.44, 6.52, 8.3], [-2.88, 7.6, 9.07], [-1.44, 5.32, 9.69], [-2.88, 4.4, 10.5], [-4.31, 3.54, 11.35], [-2.88, 5.74, 11.85], [-1.44, 6.6, 12.71], [-2.88, 7.46, 13.56], [-1.44, 5.26, 14.05], [-2.88, 4.4, 14.91], [-4.31, 3.54, 15.76], [-2.88, 5.74, 16.25], [-1.44, 6.6, 17.11], [-2.88, 7.46, 17.96], [-1.44, 5.26, 18.45], [-2.88, 4.4, 19.31], [-4.3, 3.52, 20.14], [-2.88, 5.76, 20.68], [-1.42, 6.63, 21.51], [-2.85, 7.49, 22.39], [-1.53, 5.3, 22.86], [-3.03, 5.44, 24.41], [-3.96, 3.76, 24.75], [-0.0, 1.6, 7.33], [-10.06, 10.92, 8.3], [0.0, 3.2, 9.07], [-10.06, 9.72, 9.69], [0.0, 0.0, 10.5], [1.44, 3.54, 11.35], [-0.0, 1.34, 11.85], [1.44, 2.2, 12.71], [0.0, 3.06, 13.56], [-10.06, 9.65, 14.05], [0.0, 0.0, 14.91], [1.44, 3.54, 15.76], [0.0, 1.34, 16.25], [1.44, 2.2, 17.11], [0.0, 3.06, 17.96], [-10.06, 9.65, 18.45], [0.0, 0.0, 19.31], [1.44, 3.52, 20.17], [-0.04, 1.35, 20.72], [-10.07, 11.0, 21.5], [-0.01, 3.05, 22.47], [-10.05, 9.72, 22.89], [-8.55, 13.1, 23.69], [2.03, 3.27, 24.88], [-0.0, 6.0, 7.33], [-1.44, 2.12, 8.3], [-2.88, 3.2, 9.07], [1.44, 5.32, 9.69], [0.0, 4.4, 10.5], [-1.44, 3.54, 11.35], [-0.0, 5.74, 11.85], [-1.44, 2.2, 12.71], [-2.88, 3.06, 13.56], [1.44, 5.26, 14.05], [0.0, 4.4, 14.91], [-1.44, 3.54, 15.76], [0.0, 5.74, 16.25], [-1.44, 2.2, 17.11], [-2.88, 3.06, 17.96], [1.44, 5.26, 18.45], [0.0, 4.4, 19.31], [-1.43, 3.54, 20.14], [0.02, 5.64, 20.67], [-1.5, 2.26, 21.48], [-2.86, 2.97, 22.36], [1.49, 5.28, 23.11], [-0.1, 4.54, 23.45], [-0.49, 4.48, 25.15], [-9.54, 7.8, 48.07], [-3.76, 3.57, 48.23], [0.13, 6.17, 47.45], [-5.46, 10.39, 47.42], [-8.63, 12.54, 46.99], [-2.92, 8.48, 47.55], [1.99, 5.38, 48.19], [-3.85, 9.99, 48.82], [-0.86, 4.59, 46.37], [-6.54, 8.75, 46.31], [-6.2, 6.4, 46.53], [-0.53, 2.29, 46.42], [-3.11, 4.55, 46.4], [-8.79, 8.9, 46.29], [-3.97, 6.77, 46.37], [-9.77, 10.92, 46.09], [-6.64, 5.6, 44.52], [1.95, 5.59, 44.46], [-8.85, 12.3, 44.64], [-3.15, 7.81, 44.53], [-5.99, 9.97, 44.48], [-0.27, 5.7, 44.49], [-6.69, 12.17, 44.45], [-3.79, 3.52, 44.42], [-9.51, 11.18, 42.75], [-3.75, 6.67, 42.69], [-3.14, 4.6, 42.67], [-8.87, 8.98, 42.67], [-0.25, 2.37, 42.67], [-6.0, 6.76, 42.67], [-1.0, 4.55, 42.65], [-6.65, 8.99, 42.58], [-3.77, 3.49, 40.93], [-9.51, 7.77, 40.87], [-6.02, 10.1, 40.85], [-0.25, 5.69, 40.85], [-3.13, 7.87, 40.85], [-8.88, 12.27, 40.85], [-3.88, 10.05, 40.83], [-0.9, 1.29, 40.77], [-6.64, 8.99, 39.11], [-0.89, 4.48, 39.06], [-0.28, 2.41, 39.04], [-6.0, 6.79, 39.03], [-8.88, 8.97, 39.03], [-3.13, 4.57, 39.03], [-9.63, 11.16, 39.01], [-3.78, 6.79, 38.95], [-0.9, 1.29, 37.29], [-6.64, 5.58, 37.24], [-3.16, 7.91, 37.22], [-8.88, 12.29, 37.21], [-0.26, 5.68, 37.21], [-6.01, 10.07, 37.21], [-1.01, 7.86, 37.19], [-9.54, 7.9, 37.13], [-3.78, 6.8, 35.48], [-9.52, 11.08, 35.42], [-8.91, 9.01, 35.4], [-3.14, 4.59, 35.4], [-6.01, 6.78, 35.4], [-0.26, 2.38, 35.39], [-6.77, 8.96, 35.38], [-0.91, 4.6, 35.31], [-9.53, 7.9, 33.66], [-3.77, 3.38, 33.6], [-0.29, 5.71, 33.58], [-6.01, 10.1, 33.58], [-8.89, 12.28, 33.58], [-3.14, 7.88, 33.57], [1.86, 5.67, 33.56], [-6.67, 5.7, 33.49], [-0.91, 4.6, 31.84], [-6.65, 8.89, 31.78], [-6.04, 6.82, 31.76], [-0.27, 2.4, 31.76], [-3.14, 4.58, 31.76], [-8.9, 8.98, 31.76], [-3.9, 6.77, 31.74], [-9.55, 11.21, 31.67], [-6.69, 5.69, 30.04], [1.95, 5.57, 29.99], [-8.88, 12.32, 29.95], [-3.15, 7.88, 29.92], [-6.04, 10.1, 29.92], [-0.29, 5.72, 29.97], [-9.61, 7.9, 29.88], [-3.81, 3.54, 29.83], [-9.59, 11.19, 28.26], [-3.82, 6.65, 28.15], [-3.19, 4.52, 28.02], [-8.88, 8.99, 28.02], [-0.31, 2.45, 28.23], [-6.05, 6.8, 28.17], [-1.05, 4.6, 28.16], [-6.64, 9.03, 28.0], [-1.08, 7.73, 26.37], [-6.82, 12.04, 26.35], [-5.76, 10.29, 26.5], [-0.21, 5.6, 26.36], [-3.29, 8.12, 26.49], [-9.04, 12.39, 26.47], [-6.42, 5.89, 26.23], [-0.86, 1.42, 26.31]], "largest_force_eV_per_A": 0.153}, "notes_on_the_results": {"warnings": ["Alone, the slab of NiSi₃P₄ has states deep in its gap, as a face that isn't fully reconstructed does. Its bare levels, the dipole and the work may therefore be far from a real surface's, and so may the line-up where the crystals hardly bond.", "In r²SCAN's narrower gaps the two crystals' bands overlap, so charge that passes between them may make the offsets too small.", "The joined cell has rearranged, moving an atom of O in GeO₂ by 1.5 Å, and another search could end elsewhere.", "The crystals have begun to react or mix, and the values include that. These atoms have lost at least half of their shortest bonds to their own crystal, and are bonded to the other: 3 O of GeO₂ (from Ge to Si)."]}, "run_times": ["structure search with the learned potential PET-MAD and D3 (248 atoms): 1,349 s on 16 vCPUs (Intel Xeon).", "r²SCAN+rVV10 potentials and edges of a bulk crystal in our DFT code, 2 runs (6 to 8 atoms): 4 to 7 s each on 16 vCPUs (AMD EPYC, Intel Xeon).", "HSE06 band edges of a bulk crystal in our DFT code, 2 runs (6 to 8 atoms): 5 to 8 s each on 16 vCPUs (AMD EPYC).", "r²SCAN+rVV10 relaxation of a slab in our DFT code, 4 runs (104 to 248 atoms): 294 to 3,647 s each on 16 vCPUs (AMD EPYC, Intel Xeon).", "r²SCAN+rVV10 single point of a slab in our DFT code, 3 runs (104 to 248 atoms): 57 to 469 s each on 16 vCPUs (AMD EPYC, Intel Xeon)."]}